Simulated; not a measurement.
{"material": "Fd-3m Gd₂Sn₂O₇(110) on P2₁/m HfS₃(001)", "family": "junctions of semiconductors and insulators", "design": {"substrate": "HfS3", "film": "Gd2Sn2O7", "fit": 1}, "method": "One abrupt interface between two stoichiometric slabs in vacuum, at 0 K, with the film strained to the substrate. Indices are on the axes of each space group's standard setting. Each crystal was relaxed beforehand in r²SCAN+rVV10 in VASP. The learned potential PET-MAD ranked its faces and endings, and with D3 chose the arrangement, and but for magnetic metals and some other magnets set the film's thinning and inner displacements and each slab's far face, which DFT holds as they are. r²SCAN+rVV10 in our DFT code (PAW, 480 eV, dipole correction) relaxed up to 6 Å on each side of the interface, and the same atoms of each slab alone, for up to three pairs of endings. The values are those of the pair with the highest work of separation less the cost of its two cuts, which is the potential's less what the bare slabs gain in DFT. Band edges are those of the unstrained bulk crystals in HSE06, plus any spin–orbit shift from r²SCAN in VASP, lined up by the atoms' potentials in each slab's middle, and followed to the interface along any field there.", "check_against_measurements": {"summary": "The valence offsets were compared with published measurements on 103 pairs, whatever face was measured, and the conduction offsets on 40, many of them derived from measured gaps. They were 0.91 and 0.93 eV off (root mean square). Half of the valence offsets were within 0.38 eV, but 19 missed by over 1 eV, and the worst by 3.9 eV. Sorted afterwards, those with a face that is said to be made neutral by a partly filled plane, or with a warning of a field, did no better than predicting no change, and those with a gap of over 6 eV were about 1.2 eV off. The work and the dipole are unchecked. About a fifth of the library was added after this comparison: most of its magnets, ordered alloys and semimetals, every crystal of over 24 atoms, and those with Pr, Nd or a noble gas.", "properties": {"valence offset": {"bar": "missed, with a mean error in a change of 0.92 eV, against a bar of 0.35 and 1.76 for predicting no change", "least_change_taken_as_resolved": "0.95 eV"}, "conduction offset": {"bar": "missed, with a mean error in a change of 0.70 eV, against a bar of 0.35 and 1.42 for predicting no change", "least_change_taken_as_resolved": "0.95 eV"}}}, "known_limit": "Where our DFT code holds a lanthanide's 4f shell in the core, it uses pslibrary's PAW files with an added f projector. That projector was set by agreement with VASP, so a repeat in VASP isn't wholly independent.", "warnings": ["The 4f electrons of Gd are held in the core, as for a trivalent atom, by pslibrary's PAW files with an added f projector that was set by agreement with VASP.", "Nothing tests how far the two crystals would react in time, or whether this interface could be grown. Other faces, endings or oxygen contents can give very different values."], "caution": "Some of these results are doubtful; see the notes after them.", "substrate": {"formula": "HfS3", "space_group": "P2_1/m", "lattice_lengths_A": [5.096, 3.591, 8.996], "face": "(001)", "cells_in_the_ending": 1, "outer_planes_before_relaxing": "S₂, Hf at 1.6 Å, S at 2.5 Å", "on_the_relaxed_bare_face": "each element's outermost atom lies at a depth of 0.0 Å for S and 1.6 Å for Hf", "hse06_gap_eV": 1.94, "r2scan_rvv10_gap_without_spin_orbit_coupling_eV": 1.41, "spin_orbit_coupling_included": true, "bare_ionisation_energy_eV": 6.55, "bare_electron_affinity_eV": 4.61}, "film": {"formula": "Gd2Sn2O7", "space_group": "Fd-3m", "lattice_lengths_A": [10.43, 10.43, 10.43], "face": "(110)", "cells_in_the_ending": 1, "outer_planes_before_relaxing": "GdSnO₂, O₂ at 0.6 Å, Gd₂Sn₂O₆ at 2.1 Å (the cut goes through a plane of Gd₂Sn₂O₄, and leaves it partly filled, with GdSnO₂)", "on_the_relaxed_bare_face": "each element's outermost atom lies at a depth of 0.0 Å for O, 0.3 Å for Gd and 0.3 Å for Sn", "note": "The lattice lengths are the unstrained crystal's, and the bare levels the strained film's.", "hse06_gap_eV": 4.56, "r2scan_rvv10_gap_without_spin_orbit_coupling_eV": 3.6, "spin_orbit_coupling_included": true, "bare_ionisation_energy_eV": 7.06, "bare_electron_affinity_eV": 2.51}, "fit": "1 cell of Gd₂Sn₂O₇(110) on 4 of HfS₃(001), with [1-10] along [010], in 73.2 Å² and 206 atoms; the film is strained by −2.3% and −2.6% in the plane and +2.0% along its normal", "values": {"valence_offset_eV": -0.13, "conduction_offset_eV": 2.49, "work_of_separation_J_per_m2": 0.34, "shortest_distance_across_A": 2.87, "interface_dipole_eV": 0.39, "alignment": "between types I and II, as the two valence edges are nearly level"}, "standard_errors": {}, "definitions": {"valence_offset_eV": "The film's valence edge less the substrate's.", "conduction_offset_eV": "The film's conduction edge less the substrate's.", "work_of_separation_J_per_m2": "The energy to part the interface into two relaxed slabs, with the film still strained.", "shortest_distance_across_A": "The shortest distance between an atom of the substrate and one of the film.", "interface_dipole_eV": "How far joining raises the film's levels against the substrate's, from where a common vacuum level puts them."}, "search": ["the learned potential PET-MAD, with D3's dispersion, relaxed 32 placings, and has a work of separation of 0.41 J/m² for this one", "HfS₃ ends, before relaxing and in one cell of its face, in S₂, Hf at 1.6 Å, S at 2.5 Å", "Gd₂Sn₂O₇ ends, before relaxing and in one cell of its face, in GdSnO₂, O₂ at 0.6 Å, Gd₂Sn₂O₆ at 2.1 Å (the cut goes through a plane of Gd₂Sn₂O₄, and leaves it partly filled, with GdSnO₂)", "the potential has no spin, and was given Y in place of Gd"], "other_endings": [], "bonding": "shortest distance across 2.87 Å (Sn–S, the film's atom first); contacts within 1.17 times their covalent radii and 0.7 Å of both atoms' shortest: Gd–S 1.4 per nm² at 2.94 Å", "structure": {"cell_A": [[7.182, 0.0, 0.0], [0.0, 10.191, 0.0], [0.0, 0.0, 60.48]], "symbols": "S S Hf S S Hf S S S S Hf S S Hf S S S S Hf S S Hf S S S S Hf S S Hf S S S S Hf S S Hf S S S S Hf S S Hf S S S S Hf S S Hf S S S S Hf S S Hf S S S S Hf S S Hf S S S S Hf S S Hf S S S S Hf S S Hf S S S S Hf S S Hf S S O O Gd Sn O O Gd Gd Sn Sn O O O O O O O O O O Gd Gd Sn Sn O O O O Gd Gd Sn Sn O O O O O O O O O O Gd Gd Sn Sn O O O O Gd Gd Sn Sn O O O O O O O O O O Gd Gd Sn Sn O O O O Gd Gd Sn Sn O O O O O O O O O O Gd Gd Sn Sn O O O O Gd Gd Sn Sn O O O O O O O O Gd Sn O O", "substrate_atoms": 96, "positions_from_the_learned_potential_A": [[0.9, 4.94, 7.6], [0.89, 1.92, 7.61], [2.69, 0.88, 9.16], [2.69, 3.43, 10.06], [0.9, 0.87, 11.01], [0.9, 3.42, 11.91], [2.69, 2.38, 13.45], [2.69, 4.45, 13.47], [0.9, 1.02, 16.51], [0.9, 3.1, 16.53], [2.69, 2.05, 18.07], [2.69, 4.6, 18.97], [0.9, 2.05, 19.92], [0.9, 4.6, 20.83], [2.69, 3.56, 22.37], [2.69, 0.54, 22.39], [0.9, 2.2, 25.43], [0.9, 4.28, 25.44], [2.69, 3.23, 26.99], [2.7, 0.68, 27.88], [0.9, 3.22, 28.83], [0.89, 0.68, 29.71], [2.7, 4.74, 31.28], [2.7, 1.75, 31.23], [0.9, 10.03, 7.6], [0.89, 7.01, 7.61], [2.69, 5.97, 9.16], [2.69, 8.52, 10.06], [0.9, 5.97, 11.01], [0.9, 8.52, 11.91], [2.69, 7.48, 13.45], [2.69, 9.55, 13.47], [0.9, 6.12, 16.51], [0.9, 8.19, 16.53], [2.69, 7.15, 18.07], [2.69, 9.7, 18.97], [0.9, 7.15, 19.92], [0.9, 9.7, 20.83], [2.69, 8.65, 22.37], [2.69, 5.63, 22.39], [0.9, 7.3, 25.43], [0.9, 9.37, 25.44], [2.69, 8.33, 26.99], [2.69, 5.78, 27.9], [0.9, 8.33, 28.84], [0.9, 5.78, 29.76], [2.7, 9.86, 31.27], [2.69, 6.81, 31.31], [4.49, 4.94, 7.6], [4.48, 1.92, 7.61], [6.28, 0.88, 9.16], [6.28, 3.43, 10.06], [4.49, 0.87, 11.01], [4.49, 3.42, 11.91], [6.28, 2.38, 13.45], [6.28, 4.45, 13.47], [4.49, 1.02, 16.51], [4.49, 3.1, 16.53], [6.28, 2.05, 18.07], [6.28, 4.6, 18.97], [4.49, 2.05, 19.92], [4.49, 4.6, 20.83], [6.28, 3.56, 22.37], [6.28, 0.54, 22.39], [4.49, 2.2, 25.43], [4.49, 4.28, 25.44], [6.28, 3.23, 26.99], [6.29, 0.69, 27.88], [4.49, 3.22, 28.83], [4.5, 0.68, 29.71], [6.29, 4.7, 31.23], [6.29, 1.7, 31.32], [4.49, 10.03, 7.6], [4.48, 7.01, 7.61], [6.28, 5.97, 9.16], [6.28, 8.52, 10.06], [4.49, 5.97, 11.01], [4.49, 8.52, 11.91], [6.28, 7.48, 13.45], [6.28, 9.55, 13.47], [4.49, 6.12, 16.51], [4.49, 8.19, 16.53], [6.28, 7.15, 18.07], [6.28, 9.7, 18.97], [4.49, 7.15, 19.92], [4.49, 9.7, 20.83], [6.28, 8.65, 22.37], [6.28, 5.63, 22.39], [4.49, 7.3, 25.43], [4.49, 9.37, 25.44], [6.28, 8.33, 26.99], [6.29, 5.79, 27.9], [4.49, 8.33, 28.84], [4.49, 5.78, 29.76], [6.29, 9.83, 31.25], [6.28, 6.77, 31.35], [4.59, 3.39, 52.88], [0.79, 3.39, 52.88], [2.69, 2.03, 52.58], [6.28, 2.28, 52.61], [0.56, 0.82, 52.44], [4.83, 0.82, 52.44], [0.91, 4.6, 50.82], [4.47, 4.6, 50.82], [0.8, 9.74, 50.87], [4.58, 9.74, 50.87], [2.69, 3.09, 50.77], [6.28, 5.75, 50.72], [6.28, 8.72, 50.99], [2.69, 10.11, 51.37], [6.28, 2.94, 50.73], [2.69, 6.02, 50.88], [0.7, 0.78, 49.27], [1.15, 8.42, 49.36], [4.23, 8.42, 49.36], [4.68, 0.78, 49.27], [6.28, 7.08, 49.04], [2.69, 2.16, 48.82], [6.28, 2.04, 48.95], [2.69, 7.11, 49.11], [4.74, 3.31, 48.64], [4.22, 5.88, 48.65], [1.16, 5.88, 48.64], [0.64, 3.31, 48.64], [4.49, 9.69, 47.1], [0.9, 9.69, 47.1], [4.49, 4.59, 47.1], [0.9, 4.59, 47.1], [6.28, 8.39, 47.1], [2.69, 0.8, 47.1], [2.69, 3.67, 47.1], [6.28, 5.52, 47.1], [2.69, 8.03, 47.1], [6.28, 1.15, 47.1], [4.22, 5.85, 45.51], [4.75, 3.33, 45.51], [0.63, 3.33, 45.51], [1.16, 5.85, 45.51], [2.69, 2.05, 45.22], [6.28, 7.14, 45.22], [2.69, 7.14, 45.22], [6.28, 2.05, 45.22], [1.16, 8.42, 44.93], [0.63, 0.76, 44.93], [4.75, 0.76, 44.93], [4.22, 8.42, 44.93], [0.9, 4.59, 43.34], [4.49, 4.59, 43.34], [0.9, 9.69, 43.34], [4.49, 9.69, 43.34], [2.69, 3.29, 43.34], [6.28, 5.89, 43.34], [6.28, 8.76, 43.34], [2.69, 0.42, 43.34], [6.28, 2.93, 43.34], [2.69, 6.25, 43.34], [0.63, 0.76, 41.75], [1.16, 8.43, 41.75], [4.22, 8.42, 41.75], [4.75, 0.76, 41.75], [6.28, 7.14, 41.46], [2.69, 2.04, 41.46], [6.28, 2.04, 41.46], [2.69, 7.14, 41.46], [4.75, 3.33, 41.17], [4.22, 5.85, 41.17], [1.16, 5.86, 41.17], [0.63, 3.33, 41.17], [4.47, 9.61, 39.57], [0.92, 9.61, 39.57], [4.5, 4.62, 39.6], [0.88, 4.62, 39.6], [6.28, 8.37, 39.57], [2.69, 0.75, 39.66], [2.69, 3.7, 39.65], [6.28, 5.52, 39.63], [2.69, 8.0, 39.53], [6.28, 1.1, 39.58], [4.23, 5.87, 38.04], [4.75, 3.3, 38.09], [0.63, 3.3, 38.09], [1.15, 5.87, 38.04], [2.69, 2.16, 37.94], [6.28, 7.08, 37.59], [2.69, 7.07, 37.53], [6.28, 2.01, 37.76], [1.15, 8.4, 37.31], [0.73, 0.76, 37.44], [4.65, 0.76, 37.44], [4.23, 8.39, 37.31], [0.91, 4.54, 35.89], [4.47, 4.54, 35.89], [0.81, 9.75, 35.82], [4.57, 9.75, 35.82], [2.69, 3.05, 35.98], [6.28, 5.72, 35.95], [6.28, 8.73, 35.7], [2.69, 10.03, 35.26], [6.28, 2.88, 35.97], [2.69, 5.98, 35.79], [0.56, 0.83, 34.28], [4.82, 0.83, 34.28], [2.69, 2.0, 34.12], [6.28, 2.29, 34.05], [4.59, 3.43, 33.87], [0.79, 3.43, 33.87]], "relaxed_positions_A": [[0.9, 4.94, 7.6], [0.89, 1.92, 7.61], [2.69, 0.88, 9.16], [2.69, 3.43, 10.06], [0.9, 0.87, 11.01], [0.9, 3.42, 11.91], [2.69, 2.38, 13.45], [2.69, 4.45, 13.47], [0.9, 1.02, 16.51], [0.9, 3.1, 16.53], [2.69, 2.05, 18.07], [2.69, 4.6, 18.97], [0.9, 2.05, 19.92], [0.9, 4.6, 20.83], [2.69, 3.56, 22.37], [2.69, 0.54, 22.39], [0.9, 2.2, 25.43], [0.9, 4.28, 25.44], [2.69, 3.23, 26.99], [2.69, 0.68, 27.89], [0.9, 3.22, 28.84], [0.89, 0.66, 29.73], [2.69, 4.75, 31.33], [2.69, 1.76, 31.21], [0.9, 10.03, 7.6], [0.89, 7.01, 7.61], [2.69, 5.97, 9.16], [2.69, 8.52, 10.06], [0.9, 5.97, 11.01], [0.9, 8.52, 11.91], [2.69, 7.48, 13.45], [2.69, 9.55, 13.47], [0.9, 6.12, 16.51], [0.9, 8.19, 16.53], [2.69, 7.15, 18.07], [2.69, 9.7, 18.97], [0.9, 7.15, 19.92], [0.9, 9.7, 20.83], [2.69, 8.65, 22.37], [2.69, 5.63, 22.39], [0.9, 7.3, 25.43], [0.9, 9.37, 25.44], [2.69, 8.33, 26.99], [2.69, 5.78, 27.91], [0.9, 8.32, 28.85], [0.9, 5.78, 29.78], [2.69, 9.86, 31.33], [2.69, 6.83, 31.33], [4.49, 4.94, 7.6], [4.48, 1.92, 7.61], [6.28, 0.88, 9.16], [6.28, 3.43, 10.06], [4.49, 0.87, 11.01], [4.49, 3.42, 11.91], [6.28, 2.38, 13.45], [6.28, 4.45, 13.47], [4.49, 1.02, 16.51], [4.49, 3.1, 16.53], [6.28, 2.05, 18.07], [6.28, 4.6, 18.97], [4.49, 2.05, 19.92], [4.49, 4.6, 20.83], [6.28, 3.56, 22.37], [6.28, 0.54, 22.39], [4.49, 2.2, 25.43], [4.49, 4.28, 25.44], [6.28, 3.23, 26.99], [6.28, 0.68, 27.88], [4.49, 3.22, 28.84], [4.5, 0.66, 29.73], [6.28, 4.7, 31.26], [6.28, 1.69, 31.31], [4.49, 10.03, 7.6], [4.48, 7.01, 7.61], [6.28, 5.97, 9.16], [6.28, 8.52, 10.06], [4.49, 5.97, 11.01], [4.49, 8.52, 11.91], [6.28, 7.48, 13.45], [6.28, 9.55, 13.47], [4.49, 6.12, 16.51], [4.49, 8.19, 16.53], [6.28, 7.15, 18.07], [6.28, 9.7, 18.97], [4.49, 7.15, 19.92], [4.49, 9.7, 20.83], [6.28, 8.65, 22.37], [6.28, 5.63, 22.39], [4.49, 7.3, 25.43], [4.49, 9.37, 25.44], [6.28, 8.33, 26.99], [6.28, 5.78, 27.9], [4.49, 8.32, 28.85], [4.49, 5.78, 29.78], [6.28, 9.8, 31.27], [6.28, 6.77, 31.38], [4.59, 3.44, 52.95], [0.79, 3.44, 52.95], [2.69, 2.08, 52.65], [6.28, 2.33, 52.68], [0.56, 0.86, 52.51], [4.83, 0.86, 52.51], [0.91, 4.65, 50.9], [4.47, 4.64, 50.9], [0.8, 9.79, 50.95], [4.58, 9.79, 50.95], [2.69, 3.13, 50.84], [6.28, 5.8, 50.79], [6.28, 8.77, 51.06], [2.69, 10.15, 51.45], [6.28, 2.99, 50.81], [2.69, 6.07, 50.96], [0.7, 0.83, 49.35], [1.15, 8.46, 49.43], [4.23, 8.46, 49.43], [4.68, 0.83, 49.35], [6.28, 7.13, 49.12], [2.69, 2.21, 48.89], [6.28, 2.08, 49.02], [2.69, 7.15, 49.18], [4.74, 3.36, 48.72], [4.22, 5.92, 48.72], [1.16, 5.92, 48.72], [0.64, 3.36, 48.72], [4.49, 9.73, 47.17], [0.89, 9.73, 47.17], [4.49, 4.64, 47.18], [0.9, 4.64, 47.18], [6.28, 8.43, 47.18], [2.69, 0.84, 47.17], [2.69, 3.72, 47.17], [6.28, 5.56, 47.18], [2.69, 8.08, 47.18], [6.28, 1.2, 47.18], [4.22, 5.9, 45.58], [4.75, 3.38, 45.58], [0.63, 3.38, 45.58], [1.16, 5.9, 45.58], [2.69, 2.09, 45.3], [6.28, 7.19, 45.29], [2.69, 7.19, 45.29], [6.28, 2.09, 45.3], [1.16, 8.47, 45.01], [0.63, 0.81, 45.01], [4.75, 0.81, 45.01], [4.22, 8.47, 45.01], [0.9, 4.64, 43.41], [4.49, 4.64, 43.41], [0.9, 9.74, 43.42], [4.49, 9.74, 43.41], [2.69, 3.34, 43.42], [6.28, 5.94, 43.41], [6.28, 8.81, 43.41], [2.69, 0.47, 43.42], [6.28, 2.98, 43.41], [2.69, 6.3, 43.41], [0.63, 0.81, 41.82], [1.16, 8.47, 41.82], [4.22, 8.47, 41.82], [4.75, 0.8, 41.82], [6.28, 7.19, 41.54], [2.69, 2.09, 41.53], [6.28, 2.09, 41.53], [2.69, 7.19, 41.54], [4.75, 3.38, 41.25], [4.22, 5.9, 41.25], [1.16, 5.9, 41.25], [0.63, 3.38, 41.25], [4.47, 9.66, 39.65], [0.91, 9.66, 39.65], [4.5, 4.67, 39.67], [0.88, 4.67, 39.67], [6.28, 8.4, 39.62], [2.69, 0.81, 39.7], [2.69, 3.76, 39.7], [6.28, 5.56, 39.68], [2.69, 8.03, 39.59], [6.28, 1.16, 39.64], [4.23, 5.91, 38.09], [4.76, 3.36, 38.13], [0.62, 3.36, 38.13], [1.16, 5.91, 38.09], [2.69, 2.21, 37.98], [6.28, 7.12, 37.66], [2.69, 7.12, 37.61], [6.28, 2.07, 37.83], [1.16, 8.45, 37.37], [0.72, 0.82, 37.46], [4.67, 0.82, 37.46], [4.22, 8.45, 37.37], [0.91, 4.6, 35.91], [4.47, 4.6, 35.91], [0.81, 9.78, 35.87], [4.57, 9.78, 35.87], [2.69, 3.09, 35.98], [6.28, 5.8, 35.94], [6.28, 8.78, 35.76], [2.69, 10.05, 35.29], [6.28, 2.93, 36.01], [2.69, 6.06, 35.83], [0.55, 0.84, 34.31], [4.83, 0.84, 34.31], [2.69, 1.99, 34.14], [6.28, 2.3, 34.12], [4.6, 3.44, 33.86], [0.78, 3.44, 33.86]], "largest_force_eV_per_A": 0.058}, "notes_on_the_results": {"warnings": ["Gd₂Sn₂O₇'s bare levels, and so the dipole, are those of its partly filled plane, and may be far from a real surface's. So may the line-up, where the crystals hardly bond."]}, "run_times": ["structure search with the learned potential PET-MAD and D3 (206 atoms): 489 s on 16 vCPUs (Intel Xeon).", "r²SCAN+rVV10 potentials and edges of a bulk crystal in our DFT code (8 atoms): 7 s on 16 vCPUs (Intel Xeon).", "HSE06 band edges of a bulk crystal in our DFT code (8 atoms): 13 s on 16 vCPUs (Intel Xeon).", "r²SCAN+rVV10 potentials and edges of a bulk crystal in our DFT code (22 atoms): 8 s on 16 vCPUs (AMD EPYC).", "HSE06 band edges of a bulk crystal in our DFT code (22 atoms): 67 s on 60 vCPUs (AMD EPYC).", "r²SCAN+rVV10 relaxation of a slab in our DFT code, 3 runs (110 to 206 atoms): 541 to 4,636 s each on 16 vCPUs (Intel Xeon).", "r²SCAN+rVV10 single point of a slab in our DFT code, 2 runs (110 to 206 atoms): 304 to 3,697 s each on 16 vCPUs (Intel Xeon).", "r²SCAN+rVV10 relaxation of a slab in our DFT code (96 atoms): 61 s on 16 vCPUs (AMD EPYC).", "r²SCAN+rVV10 single point of a slab in our DFT code (96 atoms): 60 s on 16 vCPUs (AMD EPYC)."]}